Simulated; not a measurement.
{"series": "Paramagnetic pairs with La on a site of Hf in Hf₀.₅Zr₀.₅O₂ in hafnia's polar orthorhombic form, with Hf and Zr in alternate (001) planes, at the charge 0", "what_changes": "its partner (a small v is a vacancy)", "about": "These values are gathered from the members' own records, and the series may have further members that aren't given here. A pair of members is compared in the methods that have both. The methods disagree on it if two put it in opposite orders, each by more than any stated margin, and it's otherwise too close to tell if one is within that margin. Signs are counted likewise. A percentage is null where the mean size is within the margin. Agreement between methods doesn't show that they're right.", "quantities": [{"quantity": "the principal hyperfine coupling of ¹⁷⁷Hf, for the shell and along the axis where it's largest in HSE06, in MHz", "methods_and_checks": ["These are calculated by DFT in VASP, in HSE06, a dielectric-dependent PBE0, r²SCAN and PBEsol, all at HSE06's static structure, with no spin–orbit coupling. Even in the hybrids, a small isotropic part can be off by tens of per cent or more for that reason, as each record's tests on radicals show. Each cell has one k-point. For the same spin density a coupling goes as 1/S. Against measured couplings, HSE06's median error in size was 7% for nuclei other than transition-metal guests' own, which passed our check, and 39% for those, which missed it: d³ and d⁵ ions were too small, and the d⁷ and d⁸ ions of Co, Ni and Cu too large."], "members": [{"member": "C_O, S = 1/2", "note": "on site 4 of O's 4 kinds (2 Hf and 2 Zr at a mean 2.19 Å in the crystal); a small coupling of Zr is rough; never the lowest charge", "HSE06": 7.64, "DD-PBE0": 7.75, "r²SCAN": 4.1, "PBEsol": 6.64}, {"member": "Mg_Hf, S = 1/2", "note": "a small coupling of Zr is rough; perhaps not the lowest state", "HSE06": -12.1, "DD-PBE0": -11.4, "r²SCAN": -10.8, "PBEsol": -8.77}, {"member": "Si_Hf, S = 1/2", "note": "a small coupling of Zr is rough; perhaps not the lowest state", "HSE06": -15.3, "DD-PBE0": -14.6, "r²SCAN": -15.4, "PBEsol": -13.0}, {"member": "Sr_Hf, S = 1/2", "note": "a small coupling of Zr is rough; perhaps not the lowest state", "HSE06": -26.2, "DD-PBE0": -24.9, "r²SCAN": -23.6, "PBEsol": -19.4}, {"member": "Ti_Hf, S = 1/2", "note": "a small coupling of Zr is rough; the PAW file's error in its metal's a is large; perhaps not the lowest state", "HSE06": -18.4, "DD-PBE0": -17.6, "r²SCAN": -18.7, "PBEsol": -15.1}, {"member": "W_Hf, S = 1/2", "note": "a small coupling of Zr is rough; the PAW file's error in its metal's a is large", "HSE06": 2.09, "DD-PBE0": 2.09, "r²SCAN": 2.04, "PBEsol": 1.81}, {"member": "v_O, S = 1/2", "note": "on site 2 of O's 4 kinds (2 Hf and 1 Zr at a mean 2.11 Å in the crystal); a small coupling of Zr is rough", "HSE06": 70.2, "DD-PBE0": 70.8, "r²SCAN": 69.6, "PBEsol": 75.3}], "agreement": {"margin": 1.0, "all methods": {"on_each_member's_sign": {"agree": 7, "disagree": 0}, "on_each_pair's_order": {"agree": 21, "disagree": 0}}, "DD-PBE0 against HSE06": {"on_each_member's_sign": {"agree": 7, "disagree": 0}, "on_each_pair's_order": {"agree": 21, "disagree": 0}, "mean_difference": 0.601, "mean_absolute_difference_as_percent_of_the_mean_size": 2.8, "mean_absolute_difference_in_changes_between_members_as_percent_of_their_mean_size": 1.5}, "r²SCAN against HSE06": {"on_each_member's_sign": {"agree": 7, "disagree": 0}, "on_each_pair's_order": {"agree": 21, "disagree": 0}, "mean_difference": -0.0986, "mean_absolute_difference_as_percent_of_the_mean_size": 5.6, "mean_absolute_difference_in_changes_between_members_as_percent_of_their_mean_size": 6.3}, "PBEsol against HSE06": {"on_each_member's_sign": {"agree": 7, "disagree": 0}, "on_each_pair's_order": {"agree": 21, "disagree": 0}, "mean_difference": 2.79, "mean_absolute_difference_as_percent_of_the_mean_size": 14.6, "mean_absolute_difference_in_changes_between_members_as_percent_of_their_mean_size": 9.8}}}, {"quantity": "the principal hyperfine coupling of ¹⁷O, for the shell and along the axis where it's largest in HSE06, in MHz", "methods_and_checks": ["These are calculated by DFT in VASP, in HSE06, a dielectric-dependent PBE0, r²SCAN and PBEsol, all at HSE06's static structure, with no spin–orbit coupling. Even in the hybrids, a small isotropic part can be off by tens of per cent or more for that reason, as each record's tests on radicals show. Each cell has one k-point. For the same spin density a coupling goes as 1/S. Against measured couplings, HSE06's median error in size was 7% for nuclei other than transition-metal guests' own, which passed our check, and 39% for those, which missed it: d³ and d⁵ ions were too small, and the d⁷ and d⁸ ions of Co, Ni and Cu too large."], "members": [{"member": "C_O, S = 1/2", "note": "on site 4 of O's 4 kinds (2 Hf and 2 Zr at a mean 2.19 Å in the crystal); a small coupling of Zr is rough; never the lowest charge", "HSE06": -60.3, "DD-PBE0": -58.6, "r²SCAN": -67.3, "PBEsol": -48.9}, {"member": "Mg_Hf, S = 1/2", "note": "a small coupling of Zr is rough; perhaps not the lowest state", "HSE06": -240.0, "DD-PBE0": -231.0, "r²SCAN": -260.0, "PBEsol": -186.0}, {"member": "Si_Hf, S = 1/2", "note": "a small coupling of Zr is rough; perhaps not the lowest state", "HSE06": -276.0, "DD-PBE0": -265.0, "r²SCAN": -292.0, "PBEsol": -210.0}, {"member": "Sr_Hf, S = 1/2", "note": "a small coupling of Zr is rough; perhaps not the lowest state", "HSE06": -252.0, "DD-PBE0": -244.0, "r²SCAN": -270.0, "PBEsol": -198.0}, {"member": "Ti_Hf, S = 1/2", "note": "a small coupling of Zr is rough; the PAW file's error in its metal's a is large; perhaps not the lowest state", "HSE06": -258.0, "DD-PBE0": -248.0, "r²SCAN": -272.0, "PBEsol": -193.0}, {"member": "W_Hf, S = 1/2", "note": "a small coupling of Zr is rough; the PAW file's error in its metal's a is large", "HSE06": -23.8, "DD-PBE0": -23.3, "r²SCAN": -27.3, "PBEsol": -19.0}, {"member": "v_O, S = 1/2", "note": "on site 2 of O's 4 kinds (2 Hf and 1 Zr at a mean 2.11 Å in the crystal); a small coupling of Zr is rough", "HSE06": -23.9, "DD-PBE0": -23.6, "r²SCAN": -27.5, "PBEsol": -20.0}], "agreement": {"margin": 1.0, "all methods": {"on_each_member's_sign": {"agree": 7, "disagree": 0}, "on_each_pair's_order": {"agree": 19, "disagree": 1, "too_close_to_tell": 1}}, "DD-PBE0 against HSE06": {"on_each_member's_sign": {"agree": 7, "disagree": 0}, "on_each_pair's_order": {"agree": 20, "disagree": 0, "too_close_to_tell": 1}, "mean_difference": 5.79, "mean_absolute_difference_as_percent_of_the_mean_size": 3.6, "mean_absolute_difference_in_changes_between_members_as_percent_of_their_mean_size": 4.1}, "r²SCAN against HSE06": {"on_each_member's_sign": {"agree": 7, "disagree": 0}, "on_each_pair's_order": {"agree": 20, "disagree": 0, "too_close_to_tell": 1}, "mean_difference": -11.7, "mean_absolute_difference_as_percent_of_the_mean_size": 7.2, "mean_absolute_difference_in_changes_between_members_as_percent_of_their_mean_size": 6.2}, "PBEsol against HSE06": {"on_each_member's_sign": {"agree": 7, "disagree": 0}, "on_each_pair's_order": {"agree": 19, "disagree": 1, "too_close_to_tell": 1}, "mean_difference": 37.0, "mean_absolute_difference_as_percent_of_the_mean_size": 22.8, "mean_absolute_difference_in_changes_between_members_as_percent_of_their_mean_size": 24.7}}}, {"quantity": "the principal hyperfine coupling of ⁹¹Zr, for the shell and along the axis where it's largest in HSE06, in MHz", "methods_and_checks": ["These are calculated by DFT in VASP, in HSE06, a dielectric-dependent PBE0, r²SCAN and PBEsol, all at HSE06's static structure, with no spin–orbit coupling. Even in the hybrids, a small isotropic part can be off by tens of per cent or more for that reason, as each record's tests on radicals show. Each cell has one k-point. For the same spin density a coupling goes as 1/S. Against measured couplings, HSE06's median error in size was 7% for nuclei other than transition-metal guests' own, which passed our check, and 39% for those, which missed it: d³ and d⁵ ions were too small, and the d⁷ and d⁸ ions of Co, Ni and Cu too large."], "members": [{"member": "C_O, S = 1/2", "note": "on site 4 of O's 4 kinds (2 Hf and 2 Zr at a mean 2.19 Å in the crystal); a small coupling of Zr is rough; never the lowest charge", "HSE06": -53.9, "DD-PBE0": -51.2, "r²SCAN": -49.0, "PBEsol": -45.4}, {"member": "Mg_Hf, S = 1/2", "note": "a small coupling of Zr is rough; perhaps not the lowest state", "HSE06": 15.5, "DD-PBE0": 14.1, "r²SCAN": 13.7, "PBEsol": 11.8}, {"member": "Si_Hf, S = 1/2", "note": "a small coupling of Zr is rough; perhaps not the lowest state", "HSE06": 12.6, "DD-PBE0": 10.8, "r²SCAN": 10.2, "PBEsol": 9.0}, {"member": "Sr_Hf, S = 1/2", "note": "a small coupling of Zr is rough; perhaps not the lowest state", "HSE06": -29.3, "DD-PBE0": -29.4, "r²SCAN": -28.0, "PBEsol": -25.5}, {"member": "Ti_Hf, S = 1/2", "note": "a small coupling of Zr is rough; the PAW file's error in its metal's a is large; perhaps not the lowest state", "HSE06": 6.83, "DD-PBE0": 6.43, "r²SCAN": 6.41, "PBEsol": 5.99}, {"member": "W_Hf, S = 1/2", "note": "a small coupling of Zr is rough; the PAW file's error in its metal's a is large", "HSE06": -9.17, "DD-PBE0": -9.74, "r²SCAN": -8.62, "PBEsol": -10.8}, {"member": "v_O, S = 1/2", "note": "on site 2 of O's 4 kinds (2 Hf and 1 Zr at a mean 2.11 Å in the crystal); a small coupling of Zr is rough", "HSE06": -127.0, "DD-PBE0": -120.0}]}]}